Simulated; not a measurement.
{"series": "Ordered monolayers: R = dodecyl; bare Ni(111); 4.81 molecules per nm²", "what_changes": "the head", "about": "These values are gathered from the members' own records, and the series may have further members that aren't given here. A pair of members is compared in the methods that have both. The methods disagree on it if two put it in opposite orders, each by more than any stated margin, and it's otherwise too close to tell if one is within that margin. Signs are counted likewise. A percentage is null where the mean size is within the margin. Agreement between methods doesn't show that they're right.", "quantities": [{"quantity": "the energy of the equation, per molecule, in eV", "methods_and_checks": ["Plane-wave PAW DFT in VASP 6.6.1, at 0 K with no vibrations. rev-vdW-DF2 relaxed the structures, and r²SCAN+rVV10, optB88-vdW and BEEF-vdW are single points on those. These calculations missed our marks against measured monolayers, as their changes of work function are off by 69 to 87%, mostly too negative, and their energies are unchecked. A second, harder search of 55 random layers found a packing over 0.1 eV lower for 3 of them, by up to 0.3 eV (16%). It moved their changes of work function, which depend strongly on the packing, by about 0.14 eV (12%) on average, and by up to 1.6 eV."], "members": [{"member": "R–COOH → RCOO* + ½ H₂", "rev-vdW-DF2": -1.8, "r²SCAN+rVV10": -2.13, "optB88-vdW": -2.34, "BEEF-vdW": -1.36}, {"member": "R–C≡CH → RCC* + ½ H₂", "rev-vdW-DF2": -2.77, "r²SCAN+rVV10": -2.9, "optB88-vdW": -3.01, "BEEF-vdW": -1.87}, {"member": "R–NH₂ → RNH₂*", "rev-vdW-DF2": -1.75, "r²SCAN+rVV10": -1.81, "optB88-vdW": -2.17, "BEEF-vdW": -1.25}, {"member": "R–PO(OH)₂ → RPO₃* + H₂", "rev-vdW-DF2": -1.63, "r²SCAN+rVV10": -2.28, "optB88-vdW": -2.18, "BEEF-vdW": -0.84}, {"member": "R–PO(OH)₂ → RPO₃H* + ½ H₂", "rev-vdW-DF2": -2.4, "r²SCAN+rVV10": -2.79, "optB88-vdW": -2.93, "BEEF-vdW": -1.88}, {"member": "R–SH → RS* + ½ H₂", "rev-vdW-DF2": -2.59, "r²SCAN+rVV10": -2.72, "optB88-vdW": -2.96, "BEEF-vdW": -1.97}, {"member": "R–SO₃H → RSO₃* + ½ H₂", "rev-vdW-DF2": -2.0, "r²SCAN+rVV10": -2.36, "optB88-vdW": -2.57, "BEEF-vdW": -1.5}], "agreement": {"margin": 0.1, "all methods": {"on_each_member's_sign": {"agree": 7, "disagree": 0}, "on_each_pair's_order": {"agree": 14, "disagree": 2, "too_close_to_tell": 5}}, "r²SCAN+rVV10 against rev-vdW-DF2": {"on_each_member's_sign": {"agree": 7, "disagree": 0}, "on_each_pair's_order": {"agree": 16, "disagree": 2, "too_close_to_tell": 3}, "mean_difference": -0.293, "mean_absolute_difference_as_percent_of_the_mean_size": 13.7, "mean_absolute_difference_in_changes_between_members_as_percent_of_their_mean_size": 44.2}, "optB88-vdW against rev-vdW-DF2": {"on_each_member's_sign": {"agree": 7, "disagree": 0}, "on_each_pair's_order": {"agree": 16, "disagree": 0, "too_close_to_tell": 5}, "mean_difference": -0.46, "mean_absolute_difference_as_percent_of_the_mean_size": 21.6, "mean_absolute_difference_in_changes_between_members_as_percent_of_their_mean_size": 25.8}, "BEEF-vdW against rev-vdW-DF2": {"on_each_member's_sign": {"agree": 7, "disagree": 0}, "on_each_pair's_order": {"agree": 17, "disagree": 0, "too_close_to_tell": 4}, "mean_difference": 0.61, "mean_absolute_difference_as_percent_of_the_mean_size": 28.6, "mean_absolute_difference_in_changes_between_members_as_percent_of_their_mean_size": 36.5}}}, {"quantity": "the change of work function, in eV", "methods_and_checks": ["Plane-wave PAW DFT in VASP 6.6.1, at 0 K with no vibrations. rev-vdW-DF2 relaxed the structures, and r²SCAN+rVV10, optB88-vdW and BEEF-vdW are single points on those. These calculations missed our marks against measured monolayers, as their changes of work function are off by 69 to 87%, mostly too negative, and their energies are unchecked. A second, harder search of 55 random layers found a packing over 0.1 eV lower for 3 of them, by up to 0.3 eV (16%). It moved their changes of work function, which depend strongly on the packing, by about 0.14 eV (12%) on average, and by up to 1.6 eV."], "members": [{"member": "R–COOH → RCOO* + ½ H₂", "rev-vdW-DF2": -1.55, "r²SCAN+rVV10": -1.41, "optB88-vdW": -1.49, "BEEF-vdW": -1.35}, {"member": "R–C≡CH → RCC* + ½ H₂", "rev-vdW-DF2": -1.51, "r²SCAN+rVV10": -1.25, "optB88-vdW": -1.46, "BEEF-vdW": -1.3}, {"member": "R–NH₂ → RNH₂*", "rev-vdW-DF2": -3.15, "r²SCAN+rVV10": -3.04, "optB88-vdW": -3.15, "BEEF-vdW": -3.07}, {"member": "R–PO(OH)₂ → RPO₃* + H₂", "rev-vdW-DF2": -1.23, "r²SCAN+rVV10": -0.96, "optB88-vdW": -1.13, "BEEF-vdW": -0.98}, {"member": "R–PO(OH)₂ → RPO₃H* + ½ H₂", "rev-vdW-DF2": -1.3, "r²SCAN+rVV10": -1.18, "optB88-vdW": -1.25, "BEEF-vdW": -1.11}, {"member": "R–SH → RS* + ½ H₂", "rev-vdW-DF2": -1.59, "r²SCAN+rVV10": -1.42, "optB88-vdW": -1.54, "BEEF-vdW": -1.39}, {"member": "R–SO₃H → RSO₃* + ½ H₂", "rev-vdW-DF2": -0.51, "r²SCAN+rVV10": -0.36, "optB88-vdW": -0.47, "BEEF-vdW": -0.3}], "agreement": {"margin": 0.3, "all methods": {"on_each_member's_sign": {"agree": 6, "disagree": 0, "too_close_to_tell": 1}, "on_each_pair's_order": {"agree": 13, "disagree": 0, "too_close_to_tell": 8}}, "r²SCAN+rVV10 against rev-vdW-DF2": {"on_each_member's_sign": {"agree": 7, "disagree": 0}, "on_each_pair's_order": {"agree": 13, "disagree": 0, "too_close_to_tell": 8}, "mean_difference": 0.174, "mean_absolute_difference_as_percent_of_the_mean_size": 11.3, "mean_absolute_difference_in_changes_between_members_as_percent_of_their_mean_size": 8.9}, "optB88-vdW against rev-vdW-DF2": {"on_each_member's_sign": {"agree": 7, "disagree": 0}, "on_each_pair's_order": {"agree": 13, "disagree": 0, "too_close_to_tell": 8}, "mean_difference": 0.05, "mean_absolute_difference_as_percent_of_the_mean_size": 3.2, "mean_absolute_difference_in_changes_between_members_as_percent_of_their_mean_size": 3.8}, "BEEF-vdW against rev-vdW-DF2": {"on_each_member's_sign": {"agree": 6, "disagree": 0, "too_close_to_tell": 1}, "on_each_pair's_order": {"agree": 13, "disagree": 0, "too_close_to_tell": 8}, "mean_difference": 0.191, "mean_absolute_difference_as_percent_of_the_mean_size": 12.4, "mean_absolute_difference_in_changes_between_members_as_percent_of_their_mean_size": 6.3}}}]}